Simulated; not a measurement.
{"property": "cleavage with guests", "host": "Cu", "host_structure": "fcc", "plane": "(1 0 0)", "guest": "P on Cu sites", "coverage": "3.92 per nm², which is 1 in 4 of the plane's own cells", "series": ["The cleavage of fcc Cu on (1 0 0), with guests on Cu sites, 1 in 4 cells", "The cleavage of fcc Cu on (1 0 0), with P on Cu sites"], "definition": "The guests lie in an ordered sheet at the cut. The work of separation is the energy to part the crystal at a cut, per unit area, and so is the sum of the two new faces' energies. The rigid one moves the two sides apart with no atom relaxed, and the traction is its slope with the opening. The relaxed work's change for each guest is the guest's energy on the new face less that in the crystal, which is the segregation energy in Rice and Wang's theory of embrittlement. A negative one weakens the crystal. The number of guests is fixed, as in a fast fracture, and every cell is neutral. The relaxed work takes them from their lowest form in the crystal to their lowest on a face, and the rigid one parts the crystal as it has relaxed around them. The rigid values are those of one cut. The cut one layer further along, or one that leaves the guests on the other half, can be weaker. Other defects of the same atoms in the crystal, such as an interstitial guest beside a vacancy, weren't searched, and may be lower. The z axis is the plane's normal, so a slab's upper face is (1 0 0).", "method": "r²SCAN in VASP 6.6.1 (a patched build), on 32 sites that are 14.3 Å thick, in a cell of 5.05 × 5.05 Å, with about 12.5 Å of vacuum once they're apart. The learned potential PET-MAD ranked the plane's cuts, of which r²SCAN's lowest was taken, and searched the clean faces for a reconstruction in this cell. It then relaxed the guest from the faces' outermost Cu sites, and from each sort of Cu site in the crystal, in 22 relaxations. r²SCAN relaxed the lowest forms, and every value and structure here is DFT's. In the crystal the plane's lattice and the cell's lean were held, and its height relaxed on the coarser mesh, so the traction at no opening isn't quite zero. The guest was given no moment of its own in its relaxations. Proposed forms in which a layer peels off, or a whole dense plane of a clean face slides onto other sites, were left out, since in a metastable crystal they begin another phase. The slab's middle, with 8 of its atoms, was held as in the crystal. The rest was relaxed on 36 k-points, and the energy is on 121 k-points, with Methfessel–Paxton smearing of 0.3 eV and, where its faces differ, a dipole correction. A relaxation had that only if the slab has a gap and its two vacuum levels differ by over 1 eV. The closed cell has the same points in the plane, and its cut was opened by lengthening its third vector, with fewer points along that as it opens, which can move the curve's tail by up to 3% of the work. All values are from plane waves to 600 eV and the PAW datasets Cu_GW and P_h. Stresses were corrected for the basis's Pulay stress. The clean cells were run without spin. PBEsol, RPBE and r²SCAN+rVV10 repeated the key energies, and the traction at r²SCAN's peak, as single points on its structures, strained to their own lattices, but for r²SCAN+rVV10, which is on r²SCAN's. The other functionals had the starting moments of r²SCAN's magnetic states, and tried no others. Bader's charges are from critic2. Neighbours are listed out to 3.08 Å, or to 1.22 times the nearest one's distance if that is more, and gaps are those on the k-mesh. There is no spin–orbit coupling, zero-point motion or temperature.", "known_errors": "On the cases calculated so far, the main method missed its check against published measurements, most of them taken from abstracts or at second hand: against solutes' measured enthalpies of segregation to elements' surfaces, the sign was right in 63 of 69. The size was off by 85% (0.33 eV) at the median of 30, and typically 1.7 times the measured one, and the order was right in 87% of the pairs whose measurements differ by over 30%. In a few tests, a finer k-mesh, a thicker slab or single points in a second code, our DFT code, moved a guest's change in the relaxed work by about 0.01 eV, or under 1% of its cell's work. A harder search of 9 random cases moved none by over 0.01 eV. Those forms are included, but a face, or a guest on a site, may have a lower one too. The changes in the rigid work and the traction depend far more on the guest's form, and on how it lies to the cut: with N in AlN, two equally low forms give the first as 0.0 and −1.0 eV. ", "change_in_the_relaxed_work_eV_per_guest": {"r2SCAN": -0.87, "PBEsol": -0.74, "RPBE": -0.67, "r2SCAN+rVV10": -0.89}, "agreement_on_that_change": "The methods agree on the sign. They span 0.22 eV, or 28% of their mean size.", "change_in_the_relaxed_work_percent": {"r2SCAN": -15.6, "PBEsol": -12.8, "RPBE": -15.9, "r2SCAN+rVV10": -13.7}, "change_in_the_rigid_work_eV_per_guest": {"r2SCAN": -0.83, "PBEsol": -0.7, "RPBE": -0.63, "r2SCAN+rVV10": -0.84}, "change_in_the_peak_traction_percent": {"r2SCAN": -14.2, "PBEsol": -11.6, "RPBE": -12.6, "r2SCAN+rVV10": -13.1}, "agreement_on_the_traction's_change": "The methods agree on the sign. They span 2.6 percentage points, or 20% of their mean size.", "relaxed_work_of_separation_J_per_m2": {"with_guests": {"r2SCAN": 2.94, "PBEsol": 3.18, "RPBE": 2.09, "r2SCAN+rVV10": 3.51}, "clean": {"r2SCAN": 3.48, "PBEsol": 3.64, "RPBE": 2.49, "r2SCAN+rVV10": 4.07}}, "peak_traction_GPa": {"with_guests": {"r2SCAN": 20.2, "PBEsol": 22.0, "RPBE": 15.9, "r2SCAN+rVV10": 21.9}, "clean": {"r2SCAN": 23.5, "PBEsol": 24.9, "RPBE": 18.2, "r2SCAN+rVV10": 25.2}}, "cut": {"bonds_broken_in_the_cell": "16 Cu–Cu of 2.53 Å", "outermost_atoms": "4 Cu on both faces", "gap_between_its_atomic_planes_ang": 1.79}, "perfect_crystal_r2SCAN": {"space_group": "Fm-3m (225)", "conventional_cell_to_which_the_indices_refer": {"a_ang": 3.573}, "atoms": [{"element": "Cu", "neighbours_ang": "12 Cu at 2.527", "bader_charge_e": 0.0}]}, "guest_in_the_crystal_r2SCAN": {"distance_from_the_cut's_middle_ang": 0.9, "neighbours_ang": "12 Cu at 2.531", "bader_charge_e": -0.54, "expansion_along_the_normal_on_the_coarser_mesh_ang": 0.08, "that_on_the_finer_mesh_estimated_from_its_remaining_stress_ang": 0.05, "starts_on_the_coarser_mesh": [{"start": "one of the search's", "ended": "as the one given"}], "structure": {"cell_ang": [[5.053, 0.0, 0.0], [0.0, 5.053, 0.0], [0.0, 0.0, 14.369]], "atoms_ang": ["Cu 1.259 1.259 0.903", "Cu 2.527 2.527 2.685", "Cu 3.786 3.786 4.498", "Cu 5.053 5.053 6.287", "Cu 6.321 6.321 8.075", "Cu 7.580 7.580 9.888", "Cu 8.847 8.847 11.670", "Cu 1.259 3.794 0.903", "Cu 2.527 5.053 2.704", "Cu 3.786 6.321 4.498", "Cu 5.053 7.580 6.287", "Cu 6.321 8.840 8.075", "Cu 7.580 10.107 9.870", "Cu 8.847 11.366 11.670", "Cu 10.107 12.634 13.471", "Cu 3.794 1.259 0.903", "Cu 5.053 2.527 2.704", "Cu 6.321 3.786 4.498", "Cu 7.580 5.053 6.287", "Cu 8.840 6.321 8.075", "Cu 10.107 7.580 9.870", "Cu 11.366 8.847 11.670", "Cu 12.634 10.107 13.471", "Cu 3.794 3.794 0.903", "Cu 5.053 5.053 2.737", "Cu 6.321 6.321 4.498", "Cu 7.580 7.580 6.287", "Cu 8.840 8.840 8.075", "Cu 10.107 10.107 9.836", "Cu 11.366 11.366 11.670", "Cu 12.634 12.634 13.471", "P 10.107 10.107 13.471"]}}, "guest_on_a_face_r2SCAN": {"face": "upper", "height_over_the_host's_outermost_atom_ang": -0.02, "neighbours_ang": "4 Cu at 2.492, 4 Cu at 2.527", "bader_charge_e": -0.58, "work_function_eV": {"upper_face": 4.39, "lower_face": 4.53}, "starts_on_the_coarser_mesh": [{"start": "one of the search's", "ended": "as the one given"}], "structure": {"cell_ang": [[5.053, 0.0, 0.0], [0.0, 5.053, 0.0], [0.0, 0.0, 25.0]], "atoms_ang": ["Cu 1.264 1.264 6.296", "Cu 2.526 2.526 8.026", "Cu 3.789 3.789 9.823", "Cu 5.053 5.053 11.610", "Cu 6.317 6.317 13.397", "Cu 7.580 7.580 15.223", "Cu 8.857 8.857 16.990", "Cu 1.264 3.789 6.296", "Cu 2.526 5.053 8.025", "Cu 3.789 6.318 9.823", "Cu 5.053 7.580 11.610", "Cu 6.317 8.843 13.397", "Cu 7.580 10.107 15.177", "Cu 8.857 11.356 16.990", "Cu 10.107 12.633 18.768", "Cu 3.789 1.264 6.296", "Cu 5.053 2.526 8.025", "Cu 6.318 3.789 9.823", "Cu 7.580 5.053 11.610", "Cu 8.843 6.317 13.397", "Cu 10.107 7.580 15.177", "Cu 11.356 8.857 16.990", "Cu 12.633 10.107 18.768", "Cu 3.789 3.789 6.296", "Cu 5.053 5.053 8.030", "Cu 6.318 6.318 9.823", "Cu 7.580 7.580 11.610", "Cu 8.843 8.843 13.397", "Cu 10.107 10.107 15.163", "Cu 11.356 11.356 16.990", "Cu 12.633 12.633 18.684", "P 10.107 10.107 18.746"]}}, "clean_slab_r2SCAN": {"work_function_eV": 4.56, "largest_move_from_the_crystal's_sites_ang": 0.03}, "rigid_opening_with_guests_r2SCAN": {"columns": ["opening_ang", "energy_J_per_m2", "traction_GPa"], "rows": ["0 | 0.0 | 0.8", "0.25 | 0.241 | 15.8", "0.45 | 0.605 | 19.7", "0.54 | 0.785 | 20.2", "0.65 | 1.006 | 19.6", "0.9 | 1.471 | 17.1", "1.4 | 2.157 | 10.5", "2.2 | 2.697 | 4.01", "apart | 2.991 | –"]}, "rigid_opening_clean_r2SCAN": {"columns": ["opening_ang", "energy_J_per_m2", "traction_GPa"], "rows": ["0 | 0.0 | 0.1", "0.25 | 0.249 | 17.7", "0.45 | 0.664 | 22.7", "0.58 | 0.967 | 23.5", "0.65 | 1.13 | 23.3", "0.9 | 1.684 | 20.7", "1.4 | 2.515 | 12.8", "2.2 | 3.167 | 4.8", "apart | 3.513 | –"]}, "run_times": ["r²SCAN relaxation of the crystal, in VASP (1 atoms): 227 s on 16 vCPUs (AMD EPYC).", "a search of cuts and their faces on the learned potential PET-MAD (8 atoms): 60 s on 16 vCPUs (AMD EPYC).", "r²SCAN relaxation of a slab, in VASP (8 atoms): 139 s on 16 vCPUs (AMD EPYC).", "r²SCAN relaxation of a slab, from a shake, in VASP (8 atoms): 301 s on 16 vCPUs (AMD EPYC).", "a search of faces in a wider cell on the learned potential PET-MAD (32 atoms): 388 s on 16 vCPUs (AMD EPYC).", "r²SCAN relaxation of a slab, in VASP, 2 runs (32 atoms): 433 to 767 s each on 32 vCPUs (AMD EPYC, Intel Xeon).", "r²SCAN relaxation of a slab, from a shake, in VASP (32 atoms): 2,096 s on 32 vCPUs (AMD EPYC).", "a search of a guest's sites on the learned potential PET-MAD (32 atoms): 77 s on 16 vCPUs (Intel Xeon).", "r²SCAN single point of the closed cell, in VASP, 3 runs (32 atoms): 682 to 739 s each on 32 vCPUs (AMD EPYC).", "r²SCAN single point of a slab, in VASP, 4 runs (32 atoms): 613 to 992 s each on 32 vCPUs (AMD EPYC, Intel Xeon).", "r²SCAN single point of a partly opened cut, in VASP, 14 runs (32 atoms): 439 to 800 s each on 32 vCPUs (AMD EPYC, Intel Xeon).", "PBEsol relaxation of the crystal, in VASP (1 atoms): 38 s on 16 vCPUs (AMD EPYC).", "PBEsol single point of the closed cell, in VASP, 2 runs (32 atoms): 482 to 700 s each on 32 vCPUs (AMD EPYC).", "PBEsol single point of a slab, in VASP, 4 runs (32 atoms): 396 to 580 s each on 32 vCPUs (AMD EPYC, Intel Xeon).", "PBEsol single point of a partly opened cut, in VASP, 2 runs (32 atoms): 391 to 432 s each on 32 vCPUs (AMD EPYC).", "RPBE relaxation of the crystal, in VASP (1 atoms): 43 s on 16 vCPUs (AMD EPYC).", "RPBE single point of the closed cell, in VASP, 2 runs (32 atoms): 410 to 496 s each on 32 vCPUs (AMD EPYC).", "RPBE single point of a slab, in VASP, 4 runs (32 atoms): 536 to 746 s each on 32 vCPUs (AMD EPYC, Intel Xeon).", "RPBE single point of a partly opened cut, in VASP, 2 runs (32 atoms): 307 to 355 s each on 32 vCPUs (AMD EPYC, Intel Xeon).", "r²SCAN+rVV10 single point of the closed cell, in VASP, 2 runs (32 atoms): 787 to 829 s each on 32 vCPUs (AMD EPYC).", "r²SCAN+rVV10 single point of a slab, in VASP, 4 runs (32 atoms): 657 to 994 s each on 32 vCPUs (AMD EPYC, Intel Xeon).", "r²SCAN+rVV10 single point of a partly opened cut, in VASP, 2 runs (32 atoms): 546 to 972 s each on 32 vCPUs (AMD EPYC).", "r²SCAN relaxation of the crystal with its guest, in VASP (32 atoms): 534 s on 32 vCPUs (AMD EPYC)."]}